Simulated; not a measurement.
{"material": "P-3m1 SbTe(0001) on Pna2₁ MgSiN₂(010)", "family": "junctions of semiconductors and insulators", "design": {"substrate": "MgSiN2", "film": "SbTe", "fit": 1}, "method": "Our DFT code. r²SCAN+rVV10 with PAW at 480 eV and a dipole correction, on two stoichiometric slabs that meet at one interface, in vacuum. A metal's slab is about 12 Å thick, and another's about 18 to 22 Å, or less in the densest crystals. The learned potential PET-MAD, with D3, thins the strained film, relaxes each slab's far face, and searches the placings of a few stored endings. It moves a magnetic metal, and some other magnets, only as a whole, and those thin as a usual metal does. For up to three pairs of endings, DFT then relaxes up to 6 Å on each side of the interface, with the rest of the film rigid, and the same atoms of each slab alone. The values are those of the pair with the highest work of separation less the cost of its two cuts, which is the potential's less what the bare slabs gain in DFT. Band edges are the unstrained bulk crystals' in HSE06, plus spin–orbit shifts from r²SCAN in VASP where an element is as heavy as Cu (in a magnet, only with Se, Br, Te or I). They are lined up by the atoms' potentials in each slab's middle, and followed to the interface along any field there. Where a metal's carriers enter r²SCAN's own bands, they are read just behind the relaxed atoms. The crystals were relaxed once beforehand in VASP's r²SCAN+rVV10, and PET-MAD ranked their faces.", "check_against_measurements": {"summary": "The valence offsets were compared with published measurements on 103 pairs, whatever face was measured, and the conduction offsets on 40, many of them derived from measured gaps. They were 0.91 and 0.93 eV off (root mean square). Half of the valence offsets were within 0.38 eV, but 19 missed by over 1 eV, and the worst by 3.9 eV. Sorted afterwards, those with a face that is said to be made neutral by a partly filled plane, or with a warning of a field, did no better than predicting no change, and those with a gap of over 6 eV were about 1.2 eV off. The work and the dipole are unchecked. About a fifth of the library was added after this comparison: most of its magnets, ordered alloys and semimetals, every crystal of over 24 atoms, and those with Pr, Nd or a noble gas.", "properties": {"valence offset": {"bar": "missed, with a mean error in a change of 0.92 eV, against a bar of 0.35 and 1.76 for predicting no change", "least_change_taken_as_resolved": "0.95 eV"}, "conduction offset": {"bar": "missed, with a mean error in a change of 0.70 eV, against a bar of 0.35 and 1.42 for predicting no change", "least_change_taken_as_resolved": "0.95 eV"}}}, "no_result": "The band edges of bulk SbTe couldn't be calculated, so no DFT was run on the interface. The electrons did not reach self-consistency.", "run_times": ["r²SCAN+rVV10 potentials and edges of a bulk crystal in our DFT code, 2 runs (12 to 16 atoms): 6 s each on 16 vCPUs (AMD EPYC).", "HSE06 band edges of a bulk crystal in our DFT code, 2 runs (12 to 16 atoms): 16 to 38 s each on 16 vCPUs (AMD EPYC).", "a step, with no result: 763 s on 16 vCPUs (AMD EPYC).", "structure search with the learned potential PET-MAD and D3 (204 atoms): 613 s on 16 vCPUs (AMD EPYC)."]}